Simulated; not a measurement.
{"formula": "Fr2Tl3Br5", "space_group": "C2/m", "property": "Bader charges", "method": {"name": "r²SCAN+rVV10, with Bader's analysis of the density", "program": "our DFT code", "known_error": "In our tests on over 100 crystals, our DFT code's and VASP's mean charges of an element differed by 0.01 e in the median, and by about 0.3 e at most, in perchlorates, where our DFT code's match a calculation with all the electrons."}, "notes": ["Sites are numbered by element in the order of the structure's list, and are given only where an element's atoms differ by 0.05 e or more.", "A Bader charge is not an oxidation state: in a salt it's usually smaller, and in an alloy it also counts how the atoms share the space.", "Our own script averages the atoms' charges, and gives any maximum of the density on a bond between two like atoms of a non-metal or metalloid to those atoms.", "The values leave out spin–orbit coupling.", "The remaining notes are on the crystal's structure and ground state.", "Nearly all the compounds of Fr from which the hull is built are copies of like elements' compounds, so a missing competing phase is likelier than usual.", "Without spin–orbit coupling, the gap in r²SCAN+rVV10 of a halide of Tl or Pb is typically about 10% too narrow.", "With spin–orbit coupling a gap in r²SCAN+rVV10 is usually too narrow, so it needn't be nearer the real one than the gap without."], "values": {"mean_charges_e": {"Fr": 0.85, "Tl": 0.66, "Br": -0.73}, "charges_of_unlike_sites_e": {"Br1": -0.76, "Br2": -0.7, "Br3": -0.75}, "mean_basin_volumes_Å3": {"Fr": 44.5, "Tl": 34.6, "Br": 42.4}}, "structure": {"cell": {"a": 17.574, "b": 4.709, "c": 12.447, "beta": 126.47}, "sites": [["Fr", "4i", 0.1681, 0, 0.7667], ["Tl", "2a", 0, 0, 0], ["Tl", "4i", 0.3862, 0, 0.6286], ["Br", "2d", 0, 0.5, 0.5], ["Br", "4i", 0.203, 0, 0.3045], ["Br", "4i", 0.4085, 0, 0.0821]], "relaxed_in": "r²SCAN+rVV10", "starting_structure": "a guess, made by putting other elements into another crystal's structure, with its cell estimated from like compounds, by learned potentials and a fit to DFT's volumes"}, "ground_state": {"method": "r²SCAN+rVV10", "program": "our DFT code", "energy_above_hull_meV_per_atom": 55, "magnetic_order": "none"}, "notes_on_the_results": {"notes": ["The basins leave out 2% of the cell, where the density is under 0.001 electrons per bohr³."]}, "run_times": {"this_property": ["Our DFT code, r²SCAN+rVV10 single point with Bader charges (10 atoms, 108 k-points): 32 s on 16 vCPUs (Intel Xeon)."]}}